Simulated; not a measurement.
{"property": "nucleation of a metal on a surface: a small cluster, flat against heaped", "metal": "Cu", "atoms": 5, "substrate": "α-cristobalite SiO₂(101) with 4.9 single silanols per nm²", "series": ["Cu clusters on α-cristobalite SiO₂(101) with 4.9 single silanols per nm², by the number of atoms", "Clusters of 5 atoms on α-cristobalite SiO₂(101) with 4.9 single silanols per nm², by the metal", "Clusters of 5 Cu atoms, by the substrate"], "slab": "The slab was cut from the bulk crystal, with two sheets of tetrahedra. Its lowest layers are held at the bulk's places, and their cut bonds are capped with H. Its top was annealed with the learned potential PET-MAD-S 1.6, and r²SCAN+rVV10 then chose among several forms. Its cell has 112 atoms.", "method": "Plane-wave PAW DFT, with a dipole correction, a 2×2 k-mesh and 0.03 eV of Gaussian smearing, from which the energies are extrapolated to none. r²SCAN+rVV10 (cutoff 570 eV) chose the structures. PBEsol (510 eV) and rev-vdW-DF2 (510 eV) relaxed those again wherever they give a value, with no wider search. All are on r²SCAN+rVV10's lattice. In the DFT code each final energy had a search for lower electronic states with collinear spins, which doesn't try every magnetic order. There is no spin–orbit, zero-point or thermal term, and no vibrations were calculated. The free atom is in each method's lowest state, which needn't be the real atom's.", "search": "The learned potentials PET-MAD-S v1.6.0 and PET-OMat-S v1.0.0 (with D3) and a third one relaxed 610 random, grown and altered starts, some of them as deep as the lone adatom, and any that split or came within 4.3 Å of its periodic image was dropped. r²SCAN+rVV10 at 450 eV on a 1×1 k-mesh shifted off Γ began to relax 27 of their low structures, and went on with 9, of which 4 had the full settings. A potential also chose some of the relaxations' steps, but every structure here ends on DFT's own forces (at most 0.06 eV/Å, or 0.08 in the other relaxed methods). The lone adatom was relaxed from a structure that another search had found.", "definitions": "A cluster is heaped if an atom sits on top of others, or stands over 1.2 Å above one and clearly further from the slab, so an upright one counts. Any other is called flat, and can be tilted, puckered or even three-dimensional. Either may be a saddle. One under which a bond of the slab has parted counts apart, as reacted. Reactions, alloying and defects weren't searched for. But for their difference, the energies are of the lower of flat and heaped, and a positive binding is a gain.", "known_errors": "This method missed our own marks against measurements. In r²SCAN+rVV10, dimers' binding on metals had a median error of 47% (0.09 eV; always guessing the measured median gives 34%), too strong in 6 of 14, with the right sign in 10 of 11 changes over 0.1 eV. Lone atoms' binding, nearly all on metals, had a median error of 26% (0.53 eV; always guessing the measured median gives 15%), too strong in 21 of 26, with the right sign in 48 of 62 changes over 0.1 eV. Whether the flat cluster of six is the lower gave the observed wetting in 50 of 59 pairs, and wrongly said 'wets' in 9 and 'does not wet' in 0, while guessing that metals alone are wetted gets 50. No nitride, silica or passivated face was among these. A search of twice the effort from another seed, on 25 random pairs of this sort, ended over 0.1 eV lower for 8 of 129 structures and as much higher for 1 (by at most 1.2 eV, or 11% of that one's binding against free atoms). It found 6 forms that the first hadn't, and missed 3. With a denser mesh (and a metal one layer thicker) or a wider sheet, the binding per atom of 12 clusters of four against free atoms moved by at most 0.09 eV (2%). Heaped less flat moved by at most 0.11 eV (10% of its mean size), but for one case whose new search missed the lowest heap, by 2.0 eV.", "doubts": ["Some of these results are doubtful; see the notes after them."], "note": "Its flat form's atoms differ in height by 1.0 Å, so that form isn't a level layer.", "energies_eV": {"heaped less flat, for the whole cluster (positive if flat is lower)": {"r²SCAN+rVV10": 0.03, "PBEsol": 0.13, "rev-vdW-DF2": 0.04}, "binding per atom, against lone adatoms": {"r²SCAN+rVV10": 1.45, "PBEsol": 1.54, "rev-vdW-DF2": 1.43}, "binding of the last atom, against a lone adatom": {"r²SCAN+rVV10": 1.77, "PBEsol": 1.83, "rev-vdW-DF2": 1.66}, "energy per atom over the bulk metal": {"r²SCAN+rVV10": 1.94, "PBEsol": 1.9, "rev-vdW-DF2": 1.68}, "binding per atom, against free atoms": {"r²SCAN+rVV10": 2.19, "PBEsol": 2.18, "rev-vdW-DF2": 1.92}, "binding against two clusters, of 3 and 2 atoms": {"r²SCAN+rVV10": 1.6, "PBEsol": 1.59, "rev-vdW-DF2": 1.41}}, "agreement_on_the_sign": {"heaped less flat, for the whole cluster (positive if flat is lower)": "too close to tell, as a value is within 0.05 eV of zero", "binding per atom, against lone adatoms": "all 3 methods agree"}, "structures_in_r²SCAN+rVV10": {"surface_cell_ang": [[12.86, 0.0], [-2.05, 12.69]], "flat": {"shape": "three-dimensional", "raised_atoms": 0, "distances_between_neighbours_ang": [2.3, 2.3, 2.31, 2.31, 2.31, 2.33, 2.39], "each_atom's_nearest_in_the_slab_ang": ["O 1.99", "H 2.21", "O 3.57", "H 2.68", "O 2.05"], "heights_over_the_clean_slab's_highest_atom_but_H_ang": [1.02, 2.06, 1.91, 1.98, 1.46], "largest_move_of_a_slab_atom_but_H_ang": 0.39, "bader_charge_e": 0.1, "atoms'_Hirshfeld_moments_muB": [0.1, 0.2, 0.2, 0.3, 0.1], "moment_of_the_cell_muB": 1.0, "highest_filled_and_lowest_empty_level_on_the_mesh_from_the_vacuum_eV": [-4.27, -3.47], "binding_within_the_cluster_lifted_off_and_frozen_eV": 9.22, "binding_of_that_frozen_cluster_to_the_slab_eV": 1.75, "distance_to_its_periodic_image_ang": 9.1, "atoms_from_its_middle_ang": ["Cu 2.25 0.27 -0.67", "Cu 0.63 1.56 0.37", "Cu 0.35 -0.73 0.22", "Cu -1.54 0.58 0.30", "Cu -1.69 -1.69 -0.22"], "nearest_slab_atoms_ang": ["O 3.61 -0.36 -1.98", "O -2.26 -3.11 -1.58", "H -0.53 2.52 -1.25", "H 2.44 2.77 -1.21", "H 4.55 -0.25 -1.74", "H -2.29 -4.08 -1.48", "O -0.82 -1.51 -3.06", "Si -2.10 -2.48 -3.10", "O -0.47 3.06 -2.08", "Si 3.27 -0.96 -3.49", "O 3.20 3.29 -1.52"]}, "heaped": {"shape": "planar", "raised_atoms": 1, "distances_between_neighbours_ang": [2.29, 2.3, 2.3, 2.31, 2.35, 2.36, 2.45], "each_atom's_nearest_in_the_slab_ang": ["H 2.39", "H 2.61", "H 2.33", "O 2.08", "O 2.10"], "heights_over_the_clean_slab's_highest_atom_but_H_ang": [2.6, 1.58, 1.98, 0.82, 0.84], "largest_move_of_a_slab_atom_but_H_ang": 0.61, "bader_charge_e": 0.11, "atoms'_Hirshfeld_moments_muB": [0.2, 0.3, 0.1, 0.1, 0.0], "moment_of_the_cell_muB": 1.0, "highest_filled_and_lowest_empty_level_on_the_mesh_from_the_vacuum_eV": [-4.24, -3.45], "binding_within_the_cluster_lifted_off_and_frozen_eV": 9.25, "binding_of_that_frozen_cluster_to_the_slab_eV": 1.67, "distance_to_its_periodic_image_ang": 8.9, "atoms_from_its_middle_ang": ["Cu 1.06 -1.90 1.04", "Cu 1.74 0.06 0.02", "Cu -0.53 -0.38 0.42", "Cu -0.04 1.55 -0.75", "Cu -2.23 0.67 -0.72"], "nearest_slab_atoms_ang": ["O 1.02 3.00 -1.80", "O -4.19 0.49 -1.44", "H -0.49 -2.43 -0.70", "H 1.90 3.07 -1.41", "H 4.03 -0.04 -1.24", "H -4.65 -0.34 -1.25", "O -3.05 2.14 -2.92", "Si 0.98 2.55 -3.39", "Si -4.28 1.10 -2.97", "O -0.55 2.21 -3.76", "O -0.86 -2.83 -1.52", "O -1.93 -1.22 -3.33", "O 0.67 -1.08 -2.89"]}}, "lone_adatom": {"binding_against_the_free_atom_eV": {"r²SCAN+rVV10": 0.74, "PBEsol": 0.64, "rev-vdW-DF2": 0.49}, "in_r²SCAN+rVV10": {"each_atom's_nearest_in_the_slab_ang": ["O 1.99, H 2.19"], "heights_over_the_clean_slab's_highest_atom_but_H_ang": [0.67], "largest_move_of_a_slab_atom_but_H_ang": 0.48, "bader_charge_e": 0.1, "atoms'_Hirshfeld_moments_muB": [0.7], "moment_of_the_cell_muB": 1.0, "highest_filled_and_lowest_empty_level_on_the_mesh_from_the_vacuum_eV": [-4.94, -3.34]}}, "free_atom's_unpaired_electrons": {"r²SCAN+rVV10": 1.0, "PBEsol": 1.0, "rev-vdW-DF2": 1.0, "HSE06+D3(BJ)": 1.0}, "bulk_metal_cohesive_energy_eV": {"r²SCAN+rVV10": 4.14, "PBEsol": 4.08, "rev-vdW-DF2": 3.6}, "clean_slab_in_r²SCAN+rVV10": {"band_edges_from_the_vacuum_on_a_2x2_mesh_through_Gamma_eV": [-8.31, -1.59]}, "other_runs": "Those of the lone adatom, the clean slab and the other references are in this pair's record of two atoms, and each smaller cluster's in its own.", "notes_on_the_results": {"doubts": ["Under the flat cluster, a slab atom over 4.5 Å away moved by 1.4 Å, so its energy may include a change of the surface itself.", "Under the heaped cluster, a slab atom over 4.5 Å away moved by 0.9 Å, so its energy may include a change of the surface itself.", "The lone adatom is only metastable. A separate search found one that stretches or opens a bond of the surface, and is more strongly bound by 0.63 eV in r²SCAN+rVV10 (46% of its binding), 0.42 eV in PBEsol (40% of its binding) and 0.34 eV in rev-vdW-DF2 (41% of its binding)."]}, "run_times": ["relaxations with a learned potential, and not DFT, 5 runs (117 atoms): 1 to 27 s each on one shared H100.", "search for a cluster's structures on the learned potential PET-MAD-S v1.6.0 (117 atoms): 960 s on 8 vCPUs (AMD EPYC).", "search for a cluster's structures on the learned potential PET-OMat-S v1.0.0 (117 atoms): 1,397 s on 8 vCPUs (AMD EPYC).", "r²SCAN+rVV10 points of a first look at a cluster, in the DFT code, 9 runs (117 atoms): 84 to 115 s each on 8 vCPUs (AMD EPYC).", "r²SCAN+rVV10 points of a first look at a cluster (first steps chosen on PET-OMat-S v1.0.0, corrected to them), in the DFT code, 6 runs (117 atoms): 108 to 147 s each on 8 vCPUs (AMD EPYC).", "r²SCAN+rVV10 points of a first look at a cluster (first steps chosen on PET-MAD-S v1.6.0, corrected to them), in the DFT code, 4 runs (117 atoms): 105 to 131 s each on 8 vCPUs (AMD EPYC).", "r²SCAN+rVV10 points that relax a cluster, in the DFT code, 6 runs (117 atoms): 126 to 167 s each on 8 vCPUs (AMD EPYC).", "r²SCAN+rVV10 points that relax a cluster (first steps chosen on PET-MAD-S v1.6.0, corrected to them), in the DFT code, 2 runs (117 atoms): 96 to 142 s each on 8 vCPUs (AMD EPYC, Intel Xeon).", "r²SCAN+rVV10 points that relax a cluster, with the search for lower states, in the DFT code, 4 runs (117 atoms): 276 to 355 s each on 16 vCPUs (AMD EPYC).", "search for a cluster's structures at the lone adatom's depth, on the learned potential PET-MAD-S v1.6.0 (117 atoms): 389 s on 16 vCPUs (AMD EPYC).", "search for a cluster's structures at the lone adatom's depth, on the learned potential PET-OMat-S v1.0.0 (117 atoms): 360 s on 16 vCPUs (AMD EPYC).", "r²SCAN+rVV10 points of a first look at a cluster (first steps chosen on PET-MAD-S v1.6.0, corrected to them), in the DFT code, 4 runs (117 atoms): 28 to 36 s each on one H100.", "r²SCAN+rVV10 points of a first look at a cluster (first steps chosen on PET-OMat-S v1.0.0, corrected to them), in the DFT code, 4 runs (117 atoms): 18 to 23 s each on one H100.", "r²SCAN+rVV10 points that relax a cluster (first steps chosen on PET-MAD-S v1.6.0, corrected to them), in the DFT code (117 atoms): 22 s on one H100.", "PBEsol points that relax a cluster, with the search for lower states, in the DFT code, 2 runs (117 atoms): 244 to 284 s each on 16 vCPUs (AMD EPYC).", "rev-vdW-DF2 points that relax a cluster, with the search for lower states, in the DFT code, 2 runs (117 atoms): 210 to 291 s each on 16 vCPUs (AMD EPYC).", "r²SCAN+rVV10 single points of a cluster lifted off its slab, with the search for lower states, in the DFT code, 2 runs (5 atoms): 97 to 100 s each on 8 vCPUs (AMD EPYC)."]}